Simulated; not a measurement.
{"series": "Pairs of La on a site of Hf with a defect on a site of Si in zircon-type HfSiO4, at the charge -2", "what_changes": "the partner", "about": "These values are gathered from the members' own records, and the series may have further members that aren't given here. A pair of members is compared in the methods that have both. The methods disagree on it if two put it in opposite orders, each by more than any stated margin, and it's otherwise too close to tell if one is within that margin. Signs are counted likewise. A percentage is null where the mean size is within the margin. Agreement between methods doesn't show that they're right.", "quantities": [{"quantity": "the relaxation volume with the Fermi level tied to the valence band's edge, in Å³", "methods_and_checks": ["Plane-wave PAW DFT, from supercells' stresses, with each method on its own lattice. Against measurements, and as a share of their mean size, HSE06 missed the volumes of 12 dopants in Si, Ge, GaAs and diamond by 20% on average, the pressure shifts of 16 levels in Si, Ge, GaAs and InP by 19%, and the traceless dipoles of 6 defects in Si and diamond by 26%, with every clear sign right. Most of those levels' shifts are largely the band's own. No other host was checked, and so no oxide or nitride."], "members": [{"member": "B on a site of Si", "note": "In the search this pair lay above its separated parts at every Fermi level, so it isn't bound, and would last only while they can't move.", "HSE06": 11.8, "DD-r²SCAN": 11.9, "r²SCAN": 12.1}, {"member": "P on a site of Si", "HSE06": 23.1, "DD-r²SCAN": 22.7, "r²SCAN": 23.1, "HSEsol": 21.9}], "agreement": {"margin": 0.7, "all methods": {"on_each_member's_sign": {"agree": 2, "disagree": 0}, "on_each_pair's_order": {"agree": 1, "disagree": 0}}, "DD-r²SCAN against HSE06": {"on_each_member's_sign": {"agree": 2, "disagree": 0}, "on_each_pair's_order": {"agree": 1, "disagree": 0}, "mean_difference": -0.15, "mean_absolute_difference_as_percent_of_the_mean_size": 1.4, "mean_absolute_difference_in_changes_between_members_as_percent_of_their_mean_size": 4.4}, "r²SCAN against HSE06": {"on_each_member's_sign": {"agree": 2, "disagree": 0}, "on_each_pair's_order": {"agree": 1, "disagree": 0}, "mean_difference": 0.15, "mean_absolute_difference_as_percent_of_the_mean_size": 0.9, "mean_absolute_difference_in_changes_between_members_as_percent_of_their_mean_size": 2.7}}}]}